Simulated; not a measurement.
{"material": "I4₁/a CaWO₄(001) on Cm AlGa₃N₄(010) [wurtzite (11-20)]", "family": "junctions of semiconductors and insulators", "design": {"substrate": "AlGa3N4", "film": "CaWO4", "fit": 1}, "method": "One abrupt interface between two stoichiometric slabs in vacuum, at 0 K, with the film strained to the substrate. Indices are on the axes of each space group's standard setting. Each crystal was relaxed beforehand in r²SCAN+rVV10 in VASP. The learned potential PET-MAD ranked its faces and endings, and with D3 chose the arrangement, and but for magnetic metals and some other magnets set the film's thinning and inner displacements and each slab's far face, which DFT holds as they are. r²SCAN+rVV10 in our DFT code (PAW, 480 eV, dipole correction) relaxed up to 6 Å on each side of the interface, and the same atoms of each slab alone, for up to three pairs of endings. The values are those of the pair with the highest work of separation less the cost of its two cuts, which is the potential's less what the bare slabs gain in DFT. Band edges are those of the unstrained bulk crystals in HSE06, plus any spin–orbit shift from r²SCAN in VASP, lined up by the atoms' potentials in each slab's middle, and followed to the interface along any field there.", "check_against_measurements": {"summary": "The valence offsets were compared with published measurements on 103 pairs, whatever face was measured, and the conduction offsets on 40, many of them derived from measured gaps. They were 0.91 and 0.93 eV off (root mean square). Half of the valence offsets were within 0.38 eV, but 19 missed by over 1 eV, and the worst by 3.9 eV. Sorted afterwards, those with a face that is said to be made neutral by a partly filled plane, or with a warning of a field, did no better than predicting no change, and those with a gap of over 6 eV were about 1.2 eV off. The work and the dipole are unchecked. About a fifth of the library was added after this comparison: most of its magnets, ordered alloys and semimetals, every crystal of over 24 atoms, and those with Pr, Nd or a noble gas.", "properties": {"valence offset": {"bar": "missed, with a mean error in a change of 0.92 eV, against a bar of 0.35 and 1.76 for predicting no change", "least_change_taken_as_resolved": "0.95 eV"}, "conduction offset": {"bar": "missed, with a mean error in a change of 0.70 eV, against a bar of 0.35 and 1.42 for predicting no change", "least_change_taken_as_resolved": "0.95 eV"}}}, "known_limit": "Our DFT code often warns that a k-mesh, which is shifted off Γ, lacks the crystal's symmetry. For 107 bulk crystals with that warning, the HSE06 gaps were within 0.1 eV of VASP's. Its effect on the slabs is untested.", "warnings": ["AlGa₃N₄ is a small ordered cell, which stands for a crystal whose mixed atoms are usually disordered. Its gap and band edges may differ from a random one's by a few tenths of an eV.", "Nothing tests how far the two crystals would react in time, or whether this interface could be grown. Other faces, endings or oxygen contents can give very different values."], "substrate": {"formula": "AlGa3N4", "space_group": "Cm", "lattice_lengths_A": [11.642, 3.161, 5.475], "face": "(010)", "cells_in_the_ending": 1, "outer_planes_before_relaxing": "AlGa₃N₄, AlGa₃N₄ at 1.6 Å", "on_the_relaxed_bare_face": "each element's outermost atom lies at a depth of 0.0 Å for N, 0.2 Å for Ga and 0.3 Å for Al", "hse06_gap_eV": 3.73, "r2scan_rvv10_gap_without_spin_orbit_coupling_eV": 2.87, "spin_orbit_coupling_included": true, "bare_ionisation_energy_eV": 6.68, "bare_electron_affinity_eV": 2.95}, "film": {"formula": "CaWO4", "space_group": "I4_1/a", "lattice_lengths_A": [5.222, 5.222, 11.258], "face": "(001)", "cells_in_the_ending": 1, "outer_planes_before_relaxing": "O₂, CaW at 1.0 Å, O₂ at 2.0 Å, O₂ at 2.8 Å", "on_the_relaxed_bare_face": "each element's outermost atom lies at a depth of 0.0 Å for O, 1.0 Å for W and 1.0 Å for Ca", "note": "The lattice lengths are the unstrained crystal's, and the bare levels the strained film's.", "hse06_gap_eV": 5.58, "r2scan_rvv10_gap_without_spin_orbit_coupling_eV": 4.54, "spin_orbit_coupling_included": true, "bare_ionisation_energy_eV": 8.62, "bare_electron_affinity_eV": 3.04}, "fit": "2 cells of CaWO₄(001) on 1 of AlGa₃N₄(010), with [100] along [001], in 56.3 Å² and 180 atoms; the film is strained by +4.9% and −1.6% in the plane and −0.8% along its normal", "values": {"valence_offset_eV": -1.59, "conduction_offset_eV": 0.26, "work_of_separation_J_per_m2": 1.88, "shortest_distance_across_A": 1.79, "interface_dipole_eV": 0.35, "alignment": "straddling (type I), with the lower conduction edge in AlGa₃N₄ and the higher valence edge in AlGa₃N₄"}, "standard_errors": {}, "definitions": {"valence_offset_eV": "The film's valence edge less the substrate's.", "conduction_offset_eV": "The film's conduction edge less the substrate's.", "work_of_separation_J_per_m2": "The energy to part the interface into two relaxed slabs, with the film still strained.", "shortest_distance_across_A": "The shortest distance between an atom of the substrate and one of the film.", "interface_dipole_eV": "How far joining raises the film's levels against the substrate's, from where a common vacuum level puts them."}, "search": ["the learned potential PET-MAD, with D3's dispersion, relaxed 32 placings, and has a work of separation of 1.82 J/m² for this one", "AlGa₃N₄ ends, before relaxing and in one cell of its face, in AlGa₃N₄, AlGa₃N₄ at 1.6 Å", "CaWO₄ ends, before relaxing and in one cell of its face, in O₂, CaW at 1.0 Å, O₂ at 2.0 Å, O₂ at 2.8 Å", "AlGa₃N₄'s indices are on its ordered cell's axes, and its (010) is the (11-20) face of its parent wurtzite"], "other_endings": [], "bonding": "shortest distance across 1.79 Å (O–Al, the film's atom first); contacts within 1.17 times their covalent radii and 0.7 Å of both atoms' shortest: O–Al 1.8 per nm² at 1.79 Å, O–Ga 5.3 per nm² at 1.91–1.96 Å, W–N 3.6 per nm² at 2.28–2.31 Å, Ca–N 3.6 per nm² at 2.49–2.52 Å", "structure": {"cell_A": [[5.475, 0.0, 0.0], [0.001, 10.274, 0.0], [0.0, 0.0, 50.4]], "symbols": "Ga Ga Ga Al N N N N Ga Ga Ga Al N N N N Ga Ga Ga Al N N N N Ga Ga Ga Al N N N N Ga Ga Ga Al N N N N Ga Ga Ga Al N N N N Ga Ga Ga Al N N N N Ga Ga Ga Al N N N N Ga Ga Ga Al N N N N Ga Ga Ga Al N N N N Ga Ga Ga Al N N N N Ga Ga Ga Al N N N N O O Ca W O O O O Ca W O O O O Ca W O O O O Ca W O O O O Ca W O O O O Ca W O O O O Ca W O O O O Ca W O O O O Ca W O O O O Ca W O O O O Ca W O O O O Ca W O O O O Ca W O O O O Ca W O O", "substrate_atoms": 96, "positions_from_the_learned_potential_A": [[2.54, 5.03, 6.76], [1.08, 2.45, 6.78], [2.56, 10.17, 6.77], [1.09, 7.61, 6.8], [2.76, 3.22, 6.62], [0.88, 0.65, 6.51], [2.71, 8.36, 6.57], [0.9, 5.85, 6.56], [5.45, 0.0, 8.08], [3.67, 7.72, 8.09], [5.46, 5.15, 8.08], [3.66, 2.59, 8.11], [0.04, 8.32, 8.15], [3.65, 5.78, 8.12], [5.44, 3.2, 8.13], [3.65, 0.69, 8.12], [2.73, 5.14, 9.73], [0.92, 2.58, 9.74], [2.74, 0.01, 9.74], [0.92, 7.72, 9.74], [2.78, 3.17, 9.72], [0.9, 0.63, 9.7], [2.71, 8.34, 9.72], [0.91, 5.81, 9.71], [5.48, 10.27, 11.3], [3.65, 7.72, 11.3], [0.01, 5.16, 11.3], [3.65, 2.59, 11.3], [0.04, 8.31, 11.3], [3.65, 5.77, 11.3], [5.44, 3.21, 11.3], [3.66, 0.69, 11.3], [2.74, 5.14, 12.88], [0.91, 2.58, 12.88], [2.75, 0.02, 12.88], [0.92, 7.72, 12.88], [2.78, 3.17, 12.88], [0.91, 0.64, 12.88], [2.7, 8.34, 12.88], [0.92, 5.83, 12.88], [5.48, 10.27, 14.46], [3.65, 7.72, 14.46], [0.01, 5.16, 14.46], [3.65, 2.59, 14.46], [0.04, 8.31, 14.46], [3.65, 5.77, 14.46], [5.44, 3.21, 14.46], [3.66, 0.69, 14.46], [2.74, 5.14, 16.04], [0.91, 2.58, 16.04], [2.75, 0.02, 16.04], [0.92, 7.72, 16.04], [2.78, 3.17, 16.04], [0.91, 0.64, 16.04], [2.7, 8.34, 16.04], [0.92, 5.83, 16.04], [5.48, 10.27, 17.62], [3.65, 7.72, 17.62], [0.01, 5.16, 17.62], [3.65, 2.59, 17.62], [0.04, 8.31, 17.62], [3.65, 5.77, 17.62], [5.44, 3.21, 17.62], [3.66, 0.69, 17.62], [2.74, 5.14, 19.21], [0.92, 2.59, 19.2], [2.75, 0.02, 19.21], [0.92, 7.72, 19.19], [2.78, 3.18, 19.19], [0.91, 0.64, 19.19], [2.7, 8.35, 19.19], [0.92, 5.83, 19.19], [5.47, 0.0, 20.76], [3.66, 7.73, 20.75], [0.0, 5.15, 20.76], [3.66, 2.59, 20.76], [0.04, 8.32, 20.75], [3.64, 5.78, 20.8], [5.45, 3.21, 20.76], [3.65, 0.69, 20.8], [2.71, 5.15, 22.4], [0.92, 2.59, 22.37], [2.72, 0.04, 22.4], [0.92, 7.73, 22.36], [2.77, 3.19, 22.32], [0.9, 0.65, 22.34], [2.7, 8.36, 22.32], [0.9, 5.83, 22.34], [5.37, 10.23, 23.83], [3.74, 7.69, 23.77], [5.38, 5.08, 23.82], [3.72, 2.58, 23.81], [0.05, 8.34, 23.87], [3.58, 5.79, 24.06], [5.47, 3.2, 23.9], [3.59, 0.71, 24.05], [0.78, 3.65, 43.89], [4.43, 6.53, 43.89], [2.61, 5.09, 42.88], [5.34, 7.66, 42.89], [4.04, 3.46, 42.02], [1.19, 6.72, 42.03], [1.16, 4.2, 41.14], [4.07, 5.97, 41.14], [2.61, 7.66, 40.2], [5.35, 5.09, 40.23], [4.54, 3.86, 39.22], [0.68, 6.32, 39.23], [3.43, 6.31, 38.37], [1.8, 3.85, 38.36], [5.35, 7.66, 37.38], [2.61, 5.09, 37.36], [1.31, 5.86, 36.39], [3.91, 4.32, 36.39], [3.91, 6.88, 35.58], [1.31, 3.29, 35.57], [5.35, 5.09, 34.59], [2.61, 7.66, 34.61], [1.8, 6.42, 33.6], [3.43, 3.74, 33.6], [0.69, 3.75, 32.79], [4.54, 6.42, 32.78], [2.61, 5.09, 31.79], [5.35, 7.66, 31.77], [4.04, 3.29, 30.81], [1.17, 6.89, 30.81], [1.16, 4.3, 29.98], [4.03, 5.87, 29.91], [2.6, 7.69, 28.97], [5.36, 5.09, 29.0], [4.52, 3.85, 28.01], [0.66, 6.42, 28.09], [3.43, 6.21, 26.9], [1.69, 3.99, 27.21], [5.41, 7.7, 26.3], [2.52, 5.01, 25.96], [1.0, 5.77, 25.29], [3.25, 3.43, 25.31], [0.78, 8.79, 43.89], [4.43, 1.39, 43.89], [2.61, 10.22, 42.88], [5.34, 2.52, 42.89], [4.04, 8.59, 42.02], [1.19, 1.58, 42.03], [1.16, 9.34, 41.14], [4.07, 0.84, 41.14], [2.61, 2.52, 40.2], [5.35, 10.23, 40.23], [4.54, 9.0, 39.22], [0.68, 1.18, 39.23], [3.43, 1.18, 38.37], [1.8, 8.99, 38.36], [5.35, 2.52, 37.38], [2.61, 10.23, 37.36], [1.31, 0.72, 36.39], [3.91, 9.46, 36.39], [3.91, 1.75, 35.58], [1.31, 8.43, 35.57], [5.35, 10.22, 34.59], [2.61, 2.52, 34.61], [1.8, 1.29, 33.6], [3.43, 8.88, 33.6], [0.69, 8.88, 32.79], [4.54, 1.29, 32.78], [2.61, 10.23, 31.79], [5.35, 2.52, 31.77], [4.04, 8.43, 30.81], [1.17, 1.75, 30.81], [1.16, 9.43, 29.98], [4.04, 0.73, 29.92], [2.6, 2.55, 28.97], [5.37, 10.23, 29.0], [4.52, 8.98, 28.03], [0.66, 1.29, 28.09], [3.43, 1.09, 26.93], [1.67, 9.15, 27.21], [5.41, 2.55, 26.31], [2.54, 10.17, 25.98], [1.01, 0.63, 25.28], [3.34, 8.63, 25.39]], "relaxed_positions_A": [[2.54, 5.03, 6.76], [1.08, 2.45, 6.78], [2.56, 10.17, 6.77], [1.09, 7.61, 6.8], [2.76, 3.22, 6.62], [0.88, 0.65, 6.51], [2.71, 8.36, 6.57], [0.9, 5.85, 6.56], [5.45, 0.0, 8.08], [3.67, 7.72, 8.09], [5.46, 5.15, 8.08], [3.66, 2.59, 8.11], [0.04, 8.32, 8.15], [3.65, 5.78, 8.12], [5.44, 3.2, 8.13], [3.65, 0.69, 8.12], [2.73, 5.14, 9.73], [0.92, 2.58, 9.74], [2.74, 0.01, 9.74], [0.92, 7.72, 9.74], [2.78, 3.17, 9.72], [0.9, 0.63, 9.7], [2.71, 8.34, 9.72], [0.91, 5.81, 9.71], [5.48, 10.27, 11.3], [3.65, 7.72, 11.3], [0.01, 5.16, 11.3], [3.65, 2.59, 11.3], [0.04, 8.31, 11.3], [3.65, 5.77, 11.3], [5.44, 3.21, 11.3], [3.66, 0.69, 11.3], [2.74, 5.14, 12.88], [0.91, 2.58, 12.88], [2.75, 0.02, 12.88], [0.92, 7.72, 12.88], [2.78, 3.17, 12.88], [0.91, 0.64, 12.88], [2.7, 8.34, 12.88], [0.92, 5.83, 12.88], [5.48, 10.27, 14.46], [3.65, 7.72, 14.46], [0.01, 5.16, 14.46], [3.65, 2.59, 14.46], [0.04, 8.31, 14.46], [3.65, 5.77, 14.46], [5.44, 3.21, 14.46], [3.66, 0.69, 14.46], [2.74, 5.14, 16.04], [0.91, 2.58, 16.04], [2.75, 0.02, 16.04], [0.92, 7.72, 16.04], [2.78, 3.17, 16.04], [0.91, 0.64, 16.04], [2.7, 8.34, 16.04], [0.92, 5.83, 16.04], [5.48, 10.27, 17.62], [3.65, 7.72, 17.62], [0.01, 5.16, 17.62], [3.65, 2.59, 17.62], [0.04, 8.31, 17.62], [3.65, 5.77, 17.62], [5.44, 3.21, 17.62], [3.66, 0.69, 17.62], [2.74, 5.14, 19.21], [0.91, 2.58, 19.2], [2.74, 0.03, 19.21], [0.92, 7.72, 19.19], [2.77, 3.18, 19.19], [0.91, 0.64, 19.19], [2.71, 8.35, 19.19], [0.92, 5.82, 19.2], [5.47, -0.0, 20.76], [3.66, 7.73, 20.76], [-0.0, 5.15, 20.76], [3.66, 2.59, 20.76], [0.04, 8.31, 20.76], [3.64, 5.78, 20.81], [5.44, 3.2, 20.76], [3.65, 0.69, 20.81], [2.71, 5.14, 22.41], [0.91, 2.58, 22.37], [2.72, 0.04, 22.41], [0.92, 7.73, 22.36], [2.77, 3.19, 22.32], [0.89, 0.64, 22.35], [2.69, 8.35, 22.33], [0.89, 5.82, 22.35], [5.37, 10.22, 23.83], [3.73, 7.69, 23.79], [5.38, 5.07, 23.83], [3.71, 2.58, 23.82], [0.04, 8.33, 23.87], [3.57, 5.78, 24.08], [5.46, 3.19, 23.9], [3.58, 0.7, 24.07], [0.82, 3.65, 43.85], [4.47, 6.53, 43.85], [2.65, 5.09, 42.84], [5.39, 7.66, 42.85], [4.08, 3.46, 41.98], [1.23, 6.72, 41.99], [1.2, 4.2, 41.1], [4.11, 5.97, 41.1], [2.65, 7.66, 40.16], [5.39, 5.09, 40.19], [4.58, 3.86, 39.18], [0.73, 6.32, 39.19], [3.47, 6.32, 38.33], [1.84, 3.86, 38.33], [5.39, 7.66, 37.34], [2.65, 5.09, 37.32], [1.35, 5.86, 36.36], [3.95, 4.32, 36.35], [3.95, 6.88, 35.54], [1.35, 3.29, 35.53], [5.39, 5.09, 34.55], [2.65, 7.66, 34.57], [1.84, 6.42, 33.56], [3.47, 3.75, 33.56], [0.73, 3.75, 32.75], [4.58, 6.42, 32.74], [2.65, 5.09, 31.75], [5.39, 7.66, 31.74], [4.08, 3.29, 30.77], [1.21, 6.89, 30.77], [1.18, 4.29, 29.97], [4.07, 5.88, 29.9], [2.63, 7.69, 28.93], [5.39, 5.09, 28.98], [4.54, 3.87, 27.99], [0.68, 6.43, 28.07], [3.44, 6.22, 26.91], [1.69, 4.01, 27.22], [5.42, 7.7, 26.3], [2.53, 5.03, 25.96], [1.01, 5.77, 25.29], [3.24, 3.44, 25.32], [0.82, 8.79, 43.85], [4.47, 1.39, 43.85], [2.65, 10.22, 42.84], [5.38, 2.52, 42.85], [4.08, 8.59, 41.98], [1.23, 1.59, 41.99], [1.2, 9.34, 41.1], [4.11, 0.84, 41.1], [2.65, 2.52, 40.16], [5.39, 10.23, 40.19], [4.58, 9.0, 39.18], [0.72, 1.18, 39.19], [3.47, 1.18, 38.33], [1.84, 8.99, 38.33], [5.39, 2.52, 37.34], [2.65, 10.23, 37.32], [1.35, 0.72, 36.36], [3.95, 9.46, 36.35], [3.95, 1.75, 35.54], [1.35, 8.43, 35.53], [5.39, 10.23, 34.55], [2.65, 2.52, 34.57], [1.84, 1.29, 33.56], [3.47, 8.88, 33.56], [0.73, 8.88, 32.75], [4.58, 1.29, 32.74], [2.65, 10.23, 31.75], [5.39, 2.52, 31.74], [4.09, 8.43, 30.77], [1.21, 1.75, 30.77], [1.19, 9.43, 29.98], [4.08, 0.74, 29.91], [2.63, 2.55, 28.94], [5.4, 10.23, 28.99], [4.54, 9.0, 28.01], [0.68, 1.29, 28.07], [3.44, 1.1, 26.94], [1.68, 9.17, 27.22], [5.42, 2.55, 26.31], [2.55, 10.18, 25.98], [1.01, 0.63, 25.29], [3.34, 8.63, 25.4]], "largest_force_eV_per_A": 0.054}, "notes_on_the_results": {"warnings": ["In the slab of CaWO₄, the elements' potentials have shifted from the bulk's by amounts that differ by 0.34 eV, and their mean places its edges."]}, "run_times": ["structure search with the learned potential PET-MAD and D3 (180 atoms): 351 s on 16 vCPUs (Intel Xeon).", "r²SCAN+rVV10 potentials and edges of a bulk crystal in our DFT code, 2 runs (8 to 12 atoms): 8 s each on 16 vCPUs (Intel Xeon).", "HSE06 band edges of a bulk crystal in our DFT code, 2 runs (8 to 12 atoms): 14 s each on 16 vCPUs (AMD EPYC, Intel Xeon).", "r²SCAN+rVV10 relaxation of a slab in our DFT code, 3 runs (84 to 180 atoms): 75 to 954 s each on 16 vCPUs (Intel Xeon).", "r²SCAN+rVV10 single point of a slab in our DFT code, 3 runs (84 to 180 atoms): 23 to 361 s each on 16 vCPUs (AMD EPYC, Intel Xeon)."]}